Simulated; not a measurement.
{"series": "Adsorption of the fluorocarbons on bare MgO(100)", "what_changes": "the carbon frame", "about": "These values are gathered from the members' own records, and the series may have further members that aren't given here. A pair of members is compared in the methods that have both. The methods disagree on it if two put it in opposite orders, each by more than any stated margin, and it's otherwise too close to tell if one is within that margin. Signs are counted likewise. A percentage is null where the mean size is within the margin. Agreement between methods doesn't show that they're right.", "quantities": [{"quantity": "adsorption energy, in eV", "methods_and_checks": ["Plane-wave PAW DFT, with one adsorbate in a periodic slab's cell. A learned potential proposed the poses, r²SCAN+rVV10 relaxed the best, and the other functionals took its lowest structure, which they relaxed again on metals and left as it was elsewhere, so another form may be lower in them. Each value is for the lowest structure found in which the adsorbate stays whole, counted from the clean slab and the free adsorbate, and is negative for binding. A member that reacted in every start, or in effect in its lowest structure, is missing. Reactions weren't searched for and no barrier was calculated, so a member with no remark on a lower product may be only metastable too. Members can also differ in their cell, as each one's coverage shows, and unlike surfaces in their slab's thickness and in how fully they're ended."], "members": [{"member": "CF4", "note": "0.7 per nm²; F partly bonded to the surface's Mg at 2.63 Å; its class is unchecked against measurements", "r²SCAN+rVV10": -0.28, "rev-vdW-DF2": -0.15, "RPBE-D3": -0.14, "HSE06-D3": -0.23, "ωB97M-V": -0.26}, {"member": "C4F6", "note": "0.7 per nm²; C bonded to the surface's O at 1.35 Å; the search also met a lower product of a reaction, at -2.98 eV in r²SCAN+rVV10; its class is unchecked against measurements", "r²SCAN+rVV10": -1.16, "rev-vdW-DF2": -0.77, "RPBE-D3": -0.53, "HSE06-D3": -1.08, "ωB97M-V": -1.14}, {"member": "C4F8", "note": "0.7 per nm²; F partly bonded to the surface's Mg at 2.52 Å; its class is unchecked against measurements", "r²SCAN+rVV10": -0.57, "rev-vdW-DF2": -0.34, "RPBE-D3": -0.27, "HSE06-D3": -0.5, "ωB97M-V": -0.56}], "agreement": {"margin": 0.05, "all methods": {"on_each_member's_sign": {"agree": 3, "disagree": 0}, "on_each_pair's_order": {"agree": 3, "disagree": 0}}, "rev-vdW-DF2 against r²SCAN+rVV10": {"on_each_member's_sign": {"agree": 3, "disagree": 0}, "on_each_pair's_order": {"agree": 3, "disagree": 0}, "mean_difference": 0.25, "mean_absolute_difference_as_percent_of_the_mean_size": 37.3, "mean_absolute_difference_in_changes_between_members_as_percent_of_their_mean_size": 29.5}, "RPBE-D3 against r²SCAN+rVV10": {"on_each_member's_sign": {"agree": 3, "disagree": 0}, "on_each_pair's_order": {"agree": 3, "disagree": 0}, "mean_difference": 0.357, "mean_absolute_difference_as_percent_of_the_mean_size": 53.2, "mean_absolute_difference_in_changes_between_members_as_percent_of_their_mean_size": 55.7}, "HSE06-D3 against r²SCAN+rVV10": {"on_each_member's_sign": {"agree": 3, "disagree": 0}, "on_each_pair's_order": {"agree": 3, "disagree": 0}, "mean_difference": 0.0667, "mean_absolute_difference_as_percent_of_the_mean_size": 10.0, "mean_absolute_difference_in_changes_between_members_as_percent_of_their_mean_size": 3.4}, "ωB97M-V against r²SCAN+rVV10": {"on_each_member's_sign": {"agree": 3, "disagree": 0}, "on_each_pair's_order": {"agree": 3, "disagree": 0}, "mean_difference": 0.0167, "mean_absolute_difference_as_percent_of_the_mean_size": 2.5, "mean_absolute_difference_in_changes_between_members_as_percent_of_their_mean_size": 1.1}}}]}